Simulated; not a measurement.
{"property": "how strain changes a point defect's energies", "host": "monoclinic ZrO2", "formula": "ZrO2", "defect": "an interstitial O", "symbol": "O_i", "method": "Plane-wave PAW DFT, in a supercell of 144 sites with one k-point away from Γ, Gaussian smearing of 0.01 eV and no symmetry, at 0 K and without vibrations, dispersion or spin–orbit coupling. Each charge starts from its own lowest site, structure and spin, which a search of many sites, rebonded shapes and random moves had found in r²SCAN and HSE06, without strain and with an older build. HSE06 relaxed the atoms to 0.005 eV/Å without strain, and to 0.01 at each strain of the series. DD-r²SCAN and r²SCAN each moved the atoms again, without strain. Each method has its own lattice and elastic constants, and its cutoff's middle is 510 eV in HSE06, 570 eV in DD-r²SCAN and 570 eV in r²SCAN. DD-r²SCAN is a dielectric-dependent global hybrid on r²SCAN, whose 20.6% of exact exchange is the inverse of r²SCAN's optical permittivity. Each relaxed cell was searched for lower electronic states. A strained one starts from the unstrained structure and magnetic order, so another form may come lower under strain. Dipoles come from the stress less the perfect supercell's, averaged over the defect's own symmetry. Charged formation energies have Kumagai and Oba's correction, with r²SCAN's static permittivity and its slope in the strain. Their dipoles take the band edge's own slope, in place of the program's estimated offset.", "known_error": "Against measurements, and as a share of their mean size, HSE06 missed the volumes of 12 dopants in Si, Ge, GaAs and diamond by 20% on average, the pressure shifts of 16 levels in Si, Ge, GaAs and InP by 19%, and the traceless dipoles of 6 defects in Si and diamond by 26%, with every clear sign right. Most of those levels' shifts are largely the band's own. No other host was checked, and so no oxide or nitride.", "definitions": "Strain and stress are positive in tension. The conventional cell's a lies along x and its b in the plane of x and y, and tensors are listed as xx, yy, zz, yz, xz and xy. The elastic dipole is minus the formation energy's slope in the strain, with the atoms' chemical potentials fixed. The relaxation volume is that energy's slope in the pressure, where 1 Å³ is 6.24 meV/GPa. It's the crystal's change of volume at a fixed number of sites. An atom's listed neighbours are only its nearest, and may leave out bonds that are over about a tenth longer. A charged defect's values depend on where its electrons go, and have the Fermi level tied to the valence band's top unless they name the conduction band. Where a strain splits either edge, dipoles and slopes take its mean, while the series takes the highest valence state and the lowest conduction one. Under biaxial strain the crystal is a film on the named plane with a free face, and under uniaxial stress a bar along the named direction with free sides, both by linear elasticity. The values hold only for the printed form and its copies under the host's symmetry. Any form on an unlike site or along an unlike bond wasn't strained, though it can lie close in energy and have slopes of the other sign.", "notes": [], "host_crystal": {"space_group": "P2_1/c", "a_b_c_Å": {"HSE06": [5.15, 5.197, 5.323], "DD-r²SCAN": [5.135, 5.199, 5.305], "r²SCAN": [5.153, 5.225, 5.33]}, "β_in_HSE06_degrees": 99.6, "volume_per_atom_Å3": {"HSE06": 11.71, "DD-r²SCAN": 11.65, "r²SCAN": 11.8}, "bulk_modulus_GPa": {"HSE06": 203, "DD-r²SCAN": 185, "r²SCAN": 176}, "elastic_constants_in_HSE06_GPa": {"C11": 344, "C12": 177, "C13": 107, "C15": 45, "C22": 393, "C23": 170, "C25": -6, "C33": 293, "C35": 1, "C44": 87, "C46": -10, "C55": 92, "C66": 130}, "band_gap_eV": {"HSE06": 5.3, "DD-r²SCAN": 6.02, "r²SCAN": 4.15}, "gap_under_pressure_meV_per_GPa": {"HSE06": -3.6, "DD-r²SCAN": 1.9, "r²SCAN": 0.8}, "dipole_to_add_per_unit_charge_for_the_conduction_band_in_HSE06_eV": [0.1, 3.7, -3.5, 0.0, -2.1, 0.0]}, "states": [{"charge": 2, "net_spin_μB": 0, "structure_in_HSE06": {"point_group_within_0.1_Å": "1", "in_words": "One O lies between the sites, with 2 O at 1.42 to 1.43 Å and 1 Zr at 2.29 Å. The host's other largest moves are O by 0.33 Å and Zr by 0.32 Å.", "nearest_atoms_Å": ["O 0.00 0.00 0.00", "O -0.05 0.86 -1.15", "O 0.33 -1.32 -0.41", "Zr 1.98 0.03 -1.14"]}, "Bader_charges_and_volumes_in_HSE06": "O -0.15 e and 7.9 Å³; the perfect host's O -1.36 e and 12.7 Å³; the perfect host's Zr +2.73 e and 9.8 Å³", "elastic_dipole_eV": {"HSE06": [4.5, 9.4, 7.3, -0.1, 1.7, 1.7], "DD-r²SCAN": [3.2, 9.3, 5.0, -0.2, 2.1, 1.9], "r²SCAN": [3.9, 9.1, 5.1, -0.3, 1.9, 1.9]}, "relaxation_volume_Å3": {"HSE06": 4.8, "DD-r²SCAN": 3.2, "r²SCAN": 3.8}, "relaxation_volume_with_the_Fermi_level_at_the_conduction_band_Å3": {"HSE06": 3.7, "DD-r²SCAN": 3.8, "r²SCAN": 4.0}, "slopes_of_the_formation_energy": {"meV_per_%_of_biaxial_strain": {"(0 0 1)": {"HSE06": -62, "DD-r²SCAN": -67, "r²SCAN": -71}}, "meV_per_%_of_strain_under_uniaxial_stress": {"[1 0 0]": {"HSE06": 12, "DD-r²SCAN": 22, "r²SCAN": 13}}}}, {"charge": 0, "net_spin_μB": 0, "structure_in_HSE06": {"point_group_within_0.1_Å": "1", "in_words": "One O has 1 O at 1.44 Å and 2 Zr at 2.19 to 2.28 Å, and lies 0.78 Å from a site of O, which in the perfect crystal has 3 neighbours at a mean 2.08 Å. One O has 1 O at 1.44 Å and 3 Zr at 2.16 to 2.29 Å, and lies 0.68 Å from a site of O, which in the perfect crystal has 3 neighbours at a mean 2.08 Å.", "nearest_atoms_Å": ["O 0.33 -0.53 -0.37", "O -0.33 0.53 0.37", "Zr -1.21 -1.55 0.75", "Zr 1.77 1.14 0.26", "Zr -0.73 0.68 -1.96"]}, "Bader_charges_and_volumes_in_HSE06": "O -0.71 e and 9.9 Å³; O -0.73 e and 9.9 Å³", "elastic_dipole_eV": {"HSE06": [3.2, 5.1, 4.3, -0.4, 0.2, 1.3], "DD-r²SCAN": [3.0, 5.0, 4.8, -0.7, 0.2, 1.3], "r²SCAN": [3.2, 5.0, 4.8, -0.7, 0.1, 1.2]}, "relaxation_volume_Å3": {"HSE06": 3.1, "DD-r²SCAN": 3.4, "r²SCAN": 3.7}, "slopes_of_the_formation_energy": {"meV_per_%_of_biaxial_strain": {"(0 0 1)": {"HSE06": -41, "DD-r²SCAN": -31, "r²SCAN": -33}}, "meV_per_%_of_strain_under_uniaxial_stress": {"[1 0 0]": {"HSE06": -5, "DD-r²SCAN": -6, "r²SCAN": -8}}}}, {"charge": -2, "net_spin_μB": 0, "structure_in_HSE06": {"point_group_within_0.1_Å": "1", "in_words": "One O has 3 Zr at 2.08 to 2.14 Å and 2 O at 2.35 to 2.40 Å, and lies 0.89 Å from a site of O, which in the perfect crystal has 3 neighbours at a mean 2.08 Å. One O lies between the sites, with 3 Zr at 2.08 to 2.19 Å and 2 O at 2.35 to 2.39 Å. The host's other largest moves are O by 0.52 Å, O by 0.39 Å and Zr by 0.38 Å.", "nearest_atoms_Å": ["O -0.38 -0.59 0.94", "O 0.38 0.59 -0.94", "Zr 1.00 -1.35 -0.41", "Zr -1.44 0.98 -0.01", "Zr 0.69 0.61 2.35", "Zr 1.44 0.68 -2.85", "O -0.62 -0.60 3.33", "O 0.54 -1.15 -2.57"]}, "Bader_charges_and_volumes_in_HSE06": "O -1.32 e and 11.4 Å³; O -1.31 e and 11.3 Å³", "elastic_dipole_eV": {"HSE06": [3.3, 2.6, 1.8, 0.5, 5.6, 0.9], "DD-r²SCAN": [4.9, 0.4, 5.9, 0.9, 5.9, 0.6], "r²SCAN": [5.0, 0.8, 6.0, 0.8, 5.5, 0.6]}, "relaxation_volume_Å3": {"HSE06": 1.1, "DD-r²SCAN": 3.2, "r²SCAN": 3.6}, "relaxation_volume_with_the_Fermi_level_at_the_conduction_band_Å3": {"HSE06": 2.3, "DD-r²SCAN": 2.6, "r²SCAN": 3.3}, "slopes_of_the_formation_energy": {"meV_per_%_of_biaxial_strain": {"(0 0 1)": {"HSE06": -18, "DD-r²SCAN": 28, "r²SCAN": 23}}, "meV_per_%_of_strain_under_uniaxial_stress": {"[1 0 0]": {"HSE06": 9, "DD-r²SCAN": -13, "r²SCAN": -13}}}}], "levels": [{"transition": "(+2/0)", "above_the_valence_band_eV": {"HSE06": 1.0, "DD-r²SCAN": 1.26, "r²SCAN": 0.23}, "growth_of_its_distance_from_the_valence_band_meV_per_GPa": {"HSE06": -5, "DD-r²SCAN": 1, "r²SCAN": 0}, "growth_of_its_distance_from_the_conduction_band_meV_per_GPa": {"HSE06": 2, "DD-r²SCAN": 1, "r²SCAN": 1}}, {"transition": "(0/-2)", "above_the_valence_band_eV": {"HSE06": 2.52, "DD-r²SCAN": 2.81, "r²SCAN": 1.67}, "growth_of_its_distance_from_the_valence_band_meV_per_GPa": {"HSE06": -6, "DD-r²SCAN": -1, "r²SCAN": -1}, "growth_of_its_distance_from_the_conduction_band_meV_per_GPa": {"HSE06": 3, "DD-r²SCAN": 3, "r²SCAN": 1}}], "agreement_of_the_methods": "Each of the defect's volumes and slopes has 3 methods. Of the 12 that aren't close to zero, they differ on the sign of 3 (the biaxial slope for the charge -2 on (0 0 1), the uniaxial slope for the charge -2 on [1 0 0] and the shift of (+2/0) from the valence band), and their range is a median 41% of the largest size. They differ on the order of the charges' volumes.", "series_in_HSE06": {"hydrostatic_pressure": {"volume_change_%": [-1.5, 0.0, 1.5], "pressure_GPa": [2.91, 0.0, -3.05], "band_gap_eV": [5.294, 5.296, 5.311], "charge_+2": {"change_in_formation_energy_meV": [78, 0, -108], "the_same_at_the_conduction_band_meV": [74, 0, -79], "mean_distance_from_O_to_its_2_nearest_O_Å": [1.426, 1.427, 1.429]}, "charge_0": {"change_in_formation_energy_meV": [63, 0, -57], "mean_distance_from_O_to_its_1_nearest_O_Å": [1.444, 1.443, 1.443]}, "charge_-2": {"change_in_formation_energy_meV": [47, 0, -7], "mean_distance_from_O_to_its_3_nearest_Zr_Å": [2.122, 2.119, 2.117]}, "(+2/0)_above_the_valence_band_eV": [0.988, 0.995, 1.021], "(0/-2)_above_the_valence_band_eV": [2.509, 2.517, 2.542]}, "biaxial_strain_on_(0 0 1)": {"strain_%": [-2.0, -1.0, 0.0, 1.0, 2.0], "stress_GPa": [-8.19, -4.09, 0.0, 3.97, 7.74], "volume_change_per_unit_strain": 1.05, "band_gap_eV": [5.553, 5.396, 5.296, 5.226, 5.17], "rise_of_the_valence_top_beyond_its_mean_slope_meV": [-42, -12, 0, -10, -36], "charge_+2": {"change_in_formation_energy_meV": [102, 50, 0, -70, -157], "the_same_at_the_conduction_band_meV": [616, 250, 0, -210, -409], "mean_distance_from_O_to_its_2_nearest_O_Å": [1.423, 1.425, 1.427, 1.429, 1.431]}, "charge_0": {"change_in_formation_energy_meV": [94, 42, 0, -42, -90], "mean_distance_from_O_to_its_1_nearest_O_Å": [1.445, 1.444, 1.443, 1.442, 1.441]}, "charge_-2": {"change_in_formation_energy_meV": [140, 43, 0, -2, 14], "mean_distance_from_O_to_its_3_nearest_Zr_Å": [2.13, 2.123, 2.119, 2.116, 2.115]}, "(+2/0)_above_the_valence_band_eV": [0.991, 0.991, 0.995, 1.009, 1.029], "(0/-2)_above_the_valence_band_eV": [2.54, 2.517, 2.517, 2.537, 2.569]}, "uniaxial_stress_along_[1 0 0]": {"strain_%": [-1.0, 0.0, 1.0], "stress_GPa": [-2.3, 0.0, 2.43], "volume_change_per_unit_strain": 0.47, "band_gap_eV": [5.296, 5.296, 5.285], "charge_+2": {"change_in_formation_energy_meV": [-13, 0, 6], "the_same_at_the_conduction_band_meV": [-13, 0, -17], "mean_distance_from_O_to_its_2_nearest_O_Å": [1.426, 1.427, 1.428]}, "charge_0": {"change_in_formation_energy_meV": [4, 0, -5], "mean_distance_from_O_to_its_1_nearest_O_Å": [1.445, 1.443, 1.443]}, "charge_-2": {"change_in_formation_energy_meV": [-2, 0, 15], "mean_distance_from_O_to_its_3_nearest_Zr_Å": [2.119, 2.119, 2.119]}, "(+2/0)_above_the_valence_band_eV": [1.004, 0.995, 0.99], "(0/-2)_above_the_valence_band_eV": [2.513, 2.517, 2.527]}}, "run_times": ["HSE06 relaxation and search for lower states of the perfect supercell, in the DFT code (144 atoms): 37 s on one H200.", "HSE06 relaxation and search for lower states, in the DFT code, 3 runs (145 atoms): 29 to 37 s each on one H200.", "HSE06 relaxations and searches for lower states under strain of the perfect supercell, in the DFT code, 2 runs (144 atoms): 54 to 107 s each on one H100.", "HSE06 relaxations and searches for lower states under strain of the perfect supercell, in the DFT code (144 atoms): 51 s on one H200.", "HSE06 relaxations and searches for lower states under strain, in the DFT code, 3 runs (145 atoms): 198 to 261 s each on one H200.", "DD-r²SCAN relaxation and search for lower states of the perfect supercell, in the DFT code (144 atoms): 49 s on one H200.", "DD-r²SCAN relaxation and search for lower states, in the DFT code, 3 runs (145 atoms): 45 to 69 s each on one H200.", "r²SCAN relaxation and search for lower states of the perfect supercell, in the DFT code (144 atoms): 147 s on 8 vCPUs (AMD EPYC).", "r²SCAN relaxation and search for lower states, in the DFT code, 3 runs (145 atoms): 158 to 367 s each on 8 vCPUs (AMD EPYC)."]}